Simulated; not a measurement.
{"formula": "Ba4MgGe2N6", "space_group": "Fddd", "property": "Bader charges", "method": {"name": "r²SCAN, with Bader's analysis of the density", "program": "our DFT code", "known_error": "In our tests on over 100 crystals, our DFT code's and VASP's mean charges of an element differed by 0.01 e in the median, and by about 0.3 e at most, in perchlorates, where our DFT code's match a calculation with all the electrons."}, "notes": ["Sites are numbered by element in the order of the structure's list, and are given only where an element's atoms differ by 0.05 e or more.", "A Bader charge is not an oxidation state: in a salt it's usually smaller, and in an alloy it also counts how the atoms share the space.", "Our own script averages the atoms' charges, and gives any maximum of the density on a bond between two like atoms of a non-metal or metalloid to those atoms.", "The remaining notes are on the crystal's structure and ground state.", "The gap in r²SCAN is typically 20 to 30% too narrow, by our tests."], "values": {"mean_charges_e": {"Ba": 1.42, "Mg": 1.66, "Ge": 1.82, "N": -1.83}, "charges_of_unlike_sites_e": {"N1": -1.73, "N2": -1.88}, "mean_basin_volumes_Å3": {"Ba": 25.4, "Mg": 6.9, "Ge": 9.4, "N": 18.9}}, "structure": {"origin_choice": 2, "cell": {"a": 8.175, "b": 11.362, "c": 20.719}, "sites": [["Ba", "16g", 0.125, 0.125, 0.2936], ["Ba", "16g", 0.125, 0.125, 0.4761], ["Mg", "8a", 0.125, 0.125, 0.125], ["Ge", "16e", 0.4624, 0.125, 0.125], ["N", "16f", 0.125, 0.5011, 0.125], ["N", "32h", 0.0759, 0.3677, 0.4457]], "relaxed_in": "r²SCAN", "starting_structure": "a guess, made by putting other elements into another crystal's structure, and relaxing or resizing it with learned potentials"}, "ground_state": {"method": "r²SCAN", "program": "our DFT code", "energy_above_hull_meV_per_atom": 0, "magnetic_order": "none"}, "run_times": {"this_property": ["Our DFT code, r²SCAN single point with Bader charges (26 atoms, 96 k-points): 16 s on 16 vCPUs (AMD EPYC)."]}}